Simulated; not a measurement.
{"formula": "Ti4CrCo10Ge5", "space_group": "R-3m", "property": "Bader charges", "method": {"name": "r²SCAN, with Bader's analysis of the density", "program": "our DFT code", "known_error": "In our tests on over 100 crystals, our DFT code's and VASP's mean charges of an element differed by 0.01 e in the median, and by about 0.3 e at most, in perchlorates, where our DFT code's match a calculation with all the electrons."}, "notes": ["Sites are numbered by element in the order of the structure's list, and are given only where an element's atoms differ by 0.05 e or more.", "A Bader charge is not an oxidation state: in a salt it's usually smaller, and in an alloy it also counts how the atoms share the space.", "Our own script averages the atoms' charges, and gives any maximum of the density on a bond between two like atoms of a non-metal or metalloid to those atoms.", "Electrons between the atoms, as in an electride, count as an atom's unless the density has a maximum there.", "The remaining notes are on the crystal's structure and ground state.", "r²SCAN can give a metal moments that are too large, or that the real one lacks, and can choose the wrong order."], "structure": {"cell": {"a": 4.089, "c": 50.053}, "sites": [["Ti", "6c", 0, 0, 0.2002], ["Ti", "6c", 0, 0, 0.3993], ["Cr", "3a", 0, 0, 0], ["Co", "6c", 0, 0, 0.0498], ["Co", "6c", 0, 0, 0.1499], ["Co", "6c", 0, 0, 0.2504], ["Co", "6c", 0, 0, 0.3501], ["Co", "6c", 0, 0, 0.4498], ["Ge", "3b", 0, 0, 0.5], ["Ge", "6c", 0, 0, 0.0995], ["Ge", "6c", 0, 0, 0.301]], "relaxed_in": "r²SCAN", "starting_structure": "a guess, made by putting other elements into another crystal's structure, and relaxing or resizing it with learned potentials"}, "values": {"mean_charges_e": {"Ti": 1.36, "Cr": 0.77, "Co": -0.45, "Ge": -0.34}, "charges_of_unlike_sites_e": {"Co1": -0.44, "Co2": -0.48, "Co3": -0.49, "Co4": -0.37, "Co5": -0.48, "Ge1": -0.4, "Ge2": -0.39, "Ge3": -0.26}, "mean_basin_volumes_Å3": {"Ti": 9.0, "Cr": 10.0, "Co": 12.3, "Ge": 14.4}}, "ground_state": {"method": "r²SCAN", "program": "our DFT code", "energy_above_hull_meV_per_atom": 0, "magnetic_order": "ferromagnetic"}, "run_times": {"this_property": ["Our DFT code, r²SCAN single point with Bader charges (20 atoms, 1,024 k-points, spin-polarised): 2.0 min on 16 vCPUs (AMD EPYC)."]}}